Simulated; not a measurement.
{"series": "OH replaced by Cl, on AlN(0001), with OH on three in four of the top Al atoms and H₂O on the rest", "what_changes": "the coverage", "about": "These values are gathered from the members' own records, and the series may have further members that aren't given here. A pair of members is compared in the methods that have both. The methods disagree on it if two put it in opposite orders, each by more than any stated margin, and it's otherwise too close to tell if one is within that margin. Signs are counted likewise. A percentage is null where the mean size is within the margin. Agreement between methods doesn't show that they're right.", "quantities": [{"quantity": "the mean energy of OH(surface) + HCl(g) → Cl(surface) + H₂O(g), in eV"}, {"quantity": "the rise of the vacuum level over the slab's inside, in eV", "methods_and_checks": ["r²SCAN+rVV10, on the lowest structures that a search on learned potentials and DFT's relaxations found. A mean or a change counts from the starting surface. RPBE, rev-vdW-DF2 and HSE06 are single points on the r²SCAN+rVV10 structures and lattice, and of those only rev-vdW-DF2 has dispersion. The cell keeps the untreated lattice, so a modified layer can be strained. Energies have no zero-point, thermal or spin–orbit terms, and none is a barrier. These values haven't been checked against measurements. A rebuilt layer's shift of levels depends on the structure that its search ended in, which all the methods share. In 76 such layers a second search moved it by a mean 22% (0.24 eV) in r²SCAN+rVV10, and by up to 2 eV, with a change of sign. It moved 78 plain overlayers' shifts by a mean 4%, and seven of those by 0.05 to 0.5 eV."], "members": [{"member": "1.0 per nm², or 1/12 for each (1×1) cell of the unreconstructed face", "note": "Its own record lists a doubt.", "RPBE": 0.72, "rev-vdW-DF2": 0.7, "HSE06": 0.74}, {"member": "3.0 per nm², or 1/4 for each (1×1) cell of the unreconstructed face", "note": "Its own record lists a doubt.", "RPBE": 1.65, "rev-vdW-DF2": 1.62, "HSE06": 1.7}, {"member": "6.0 per nm², or 1/2 for each (1×1) cell of the unreconstructed face", "note": "Its own record lists a doubt.", "RPBE": 1.97, "rev-vdW-DF2": 1.92, "HSE06": 2.03}, {"member": "9.0 per nm², or 3/4 for each (1×1) cell of the unreconstructed face", "note": "Its own record lists a doubt.", "RPBE": 2.09, "rev-vdW-DF2": 2.05}]}, {"quantity": "the energy to take off AlCl₃(g), in eV", "methods_and_checks": ["r²SCAN+rVV10. Each value is one local removal from the lowest structure that a search found, with ligands from within 5 Å. What stays behind was only relaxed, so a value is an upper bound, and can jump by several eV between members with the atom that was within reach and how well its hole heals. All the methods share those structures, so their agreement doesn't make such a jump a trend in etching. None has been checked against a measurement. RPBE, rev-vdW-DF2 and HSE06 are single points on the r²SCAN+rVV10 structures and lattice, and of those only rev-vdW-DF2 has dispersion. The cell keeps the untreated lattice, so a modified layer can be strained. Energies have no zero-point, thermal or spin–orbit terms, and none is a barrier."], "members": [{"member": "6.0 per nm², or 1/2 for each (1×1) cell of the unreconstructed face", "note": "Bonds cut: 3 Al–O and 2 Al–Cl. It had 1 of its 3 ligands, and took 2 from other atoms. Its own record lists a doubt.", "RPBE": 3.32, "rev-vdW-DF2": 4.84, "HSE06": 4.37}, {"member": "9.0 per nm², or 3/4 for each (1×1) cell of the unreconstructed face", "note": "Bonds cut: 2 Al–O and 2 Al–Cl. It had 2 of its 3 ligands, and took 1 from other atoms. Its own record lists a doubt.", "RPBE": 1.71, "rev-vdW-DF2": 3.48, "HSE06": 3.02}]}]}